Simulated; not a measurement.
{"property": "local vibrational modes of a defect", "host": "wurtzite AlN", "formula": "AlN", "defect": "C on a site of N", "symbol": "C_N", "charge": "+4", "space_group_of_the_host": "P6_3mc", "series": ["Local modes of an atom on a site of N in wurtzite AlN", "Local modes of C_N in wurtzite AlN, by charge", "Local modes of C_N(+4) across hosts"], "method": "Every value is calculated by DFT, and not measured, in the plane-wave PAW program VASP 6.6.1, and is in the meta-GGA r²SCAN unless it's under another method's name. The cell has 72 sites, on the lattice of r²SCAN in our DFT code, with one mean-value k-point, a cutoff of 500 eV and the PAW files Al, C_GW_new and N_GW_new. Its charge has a uniform background, and its forces no correction for that. Each run began with a rough one in PBEsol, from neutral atoms, whose mismatch in charge can set off a BRMIX warning there. The form and spin that it starts from were the lowest at this charge in HSE06, in a search of many sites, shapes and spins in our DFT code, on an earlier build, in which this charge is stable for some Fermi levels. That leaves out states whose carrier spreads into the host's bands. Such a search misses a lower form in about 4% of cases. r²SCAN relaxed that start, and moved the light atom (C#1) by ±0.02 Å along three axes. The other force constants began as the perfect supercell's in r²SCAN, with guessed springs for new bonds. Those that a local mode needs were then calculated, by further moves along it, until at least 95% of it lay along calculated moves. That analysis is by our own code. To compare methods, the screened hybrid HSE06 and the GGAs PBEsol and RPBE were each set to relax the defect in that cell, and to move it there along the highest of those modes, up to three (only the highest of a degenerate set), allowing for a small change in their shape. All keep that one lattice. Each method's own would change its values. There is no dispersion term, spin–orbit coupling, temperature or zero-point expansion of the lattice.", "lab_check": "For modes of heavier atoms, r²SCAN passed a check against 45 measured lines in semiconductors, with none in an oxide. It found no mode for one. Its harmonic values of the rest were 2.0% off on average and 9% at worst, and its changes between defects in one host were 8% off, with the right sign in 269 of the 270 that were over 3%. HSE06 was about 2% off, and PBEsol and RPBE 3 to 4% too low. Over both H and heavier atoms, 45 isotope shifts were 4.6% off. Most of the measured lines were read in abstracts, reviews and tables, and no mode in a gap of the host's bands was among them.", "known_error": "In 95 defects in oxides, nitrides and other crystals with wide gaps, a cell of about twice this size changed local modes by 0.5% on average and 2.6% at most, but for one that relaxed otherwise. A 2×2×2 k-mesh changed those of about 120 defects by 0.2% on average and 3% at most. Harder PAW files at 950 eV changed 115 defects' modes by 0.5% on average and 7% at most. Moving every atom changed three defects' by at most 0.2%. A mode near a band's edge can count as local in one cell and not in another, and one can be missed if it's weakly localised, above all in a gap, or if it lies mostly on a displaced neighbour. Under 1,000 cm⁻¹ HSE06's values, which come from its forces, are now and then rough. ", "definitions": "A local mode here lies outside the perfect crystal's phonon bands (over 1% above their top, or in a gap and 2.5% clear of them), and has at least 30% of its kinetic energy on the light atoms and their neighbours. The defect's other atoms may have modes of their own, which are given apart, and only where they were calculated and lie over 2% above the bands. The point group is that of the atoms within about 3 Å of the defect, to 0.05 Å. Modes that it makes degenerate are given as one, at their mean, since the cell's shape and its k-points can split them, and can lower the point group too. Wavenumbers are harmonic unless they're called anharmonic, and are for each element's commonest isotope. Whether a mode shows in infrared absorption or Raman scattering isn't calculated. A light atom's force constants and own wavenumbers are with every other atom held, along its three principal axes, and aren't lines of a spectrum. Its quartiles are those of the wavenumbers among which its kinetic energy along that axis is shared once all atoms move. Inside the host's bands these are rough, since they rest mostly on the perfect crystal's force constants, and are no sharp lines. A small v is a vacancy.", "notes": ["In the search this charge was not stable in r²SCAN, so it may not occur in equilibrium."], "structure_in_r²SCAN": {"shape": "One C lies between the sites, with 1 N at 1.30 Å and 2 Al at 2.05 to 2.20 Å. A 4-fold site of N is empty, 1.10 Å from the C. Of the host's other atoms, these have drawn together: Al–Al from 3.07 to 2.56 Å, Al–Al from 3.07 to 2.56 Å, Al–N from 3.08 to 2.11 Å and Al–N from 3.08 to 2.23 Å. Of the host's other atoms, these have drawn apart: Al–N from 1.90 to 3.19 Å.", "point_group": "Cs", "atoms_Å": {"C#1": "0.000 0.000 0.000", "N#2": "0.003 -0.690 -1.097", "Al#3": "0.006 -1.313 1.581", "Al#4": "0.004 0.991 -1.960", "Al#5": "0.008 -1.030 -4.269"}, "largest_force_left_eV/Å": 0.004}, "electrons_in_r²SCAN": {"net_spin_μB": 1, "moments_in_the_atoms'_spheres_μB": {"C#1": 0.35, "N#2": 0.09}, "least_gap_within_one_spin_at_the_k_point_eV": 1.61, "energies_of_other_net_spins_above_it_unrelaxed_eV": {"3 μB": 2.56}}, "top_of_the_host's_phonon_bands_in_r²SCAN": "898 cm⁻¹, from the force constants of a perfect cell of 160 sites. Those lack the long-range field of the longest longitudinal optical waves, which may lie higher, or in a gap. Without that field a gap among the optical bands can also close, and a mode in it then isn't listed.", "local_modes": [{"r²SCAN_wavenumber_cm⁻¹": 1426, "degeneracy": 1, "lies": "59% above the host's phonon bands", "motion": "It mainly stretches N#2–C#1.", "shares_of_its_kinetic_energy": {"C#1": 0.56, "N#2": 0.44}, "moves_for_a_longest_of_1": {"C#1": "0.00 0.51 0.86", "N#2": "0.00 -0.45 -0.69"}, "changes_of_bonds_with_those_moves": {"C#1–N#2": 1.82, "C#1–Al#3": -0.35, "C#1–Al#4": 0.56}, "direction_of_C#1's_move": "31° from the c axis", "isotopes_in_r²SCAN": [{"change": "¹³C in place of ¹²C at C#1", "wavenumber_cm⁻¹": 1395, "shift_cm⁻¹": -30.9}, {"change": "¹⁵N in place of ¹⁴N at N#2", "wavenumber_cm⁻¹": 1405, "shift_cm⁻¹": -20.8}], "by_method_cm⁻¹": {"r²SCAN": 1426, "HSE06": 1519, "PBEsol": 1409, "RPBE": 1383}, "methods'_range_as_%_of_their_mean": 9.5}], "light_atoms_in_r²SCAN": [{"atom": "C#1", "neighbours_Å": {"N#2": 1.295, "Al#3": 2.055, "Al#4": 2.196}, "principal_axes": [{"axis": "0.00 0.49 0.87", "force_constant_eV/Å²": 51.1, "own_wavenumber_cm⁻¹": 1076, "quartiles_cm⁻¹": [160, 1430, 1430]}, {"axis": "0.01 0.87 -0.49", "force_constant_eV/Å²": 9.48, "own_wavenumber_cm⁻¹": 463, "quartiles_cm⁻¹": [350, 510, 520]}, {"axis": "1.00 -0.01 0.01", "force_constant_eV/Å²": 4.15, "own_wavenumber_cm⁻¹": 307, "quartiles_cm⁻¹": [220, 300, 340]}]}], "bonds_by_method_Å": {"C#1–N#2": {"r²SCAN": 1.295, "HSE06": 1.281, "PBEsol": 1.297, "RPBE": 1.304}}, "host_crystal": {"primitive_cell_Å": ["3.1071 0.0000 0.0000", "-1.5536 2.6908 0.0000", "0.0000 0.0000 4.9789"], "supercell_matrices": {"72 sites": [[-3, -1, -1], [3, 1, -1], [0, -3, 1]]}}, "run_times": ["r²SCAN relaxation, force constants and local modes, in VASP, in the small cell (72 atoms): 1,722 s on 16 vCPUs (Intel Xeon).", "HSE06 relaxation and displacements, in VASP, in the small cell (72 atoms): 855 s on 32 vCPUs (Intel Xeon).", "PBEsol relaxation and displacements, in VASP, in the small cell (72 atoms): 378 s on 16 vCPUs (Intel Xeon).", "RPBE relaxation and displacements, in VASP, in the small cell (72 atoms): 405 s on 16 vCPUs (Intel Xeon).", "r²SCAN single point at another spin, in VASP, in the small cell (72 atoms): 118 s on 16 vCPUs (AMD EPYC)."]}